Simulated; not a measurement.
{"material": "P4₂/mnm IrO₂(110) on P4/mmm K₂PdCl₄(001)", "family": "metals on semiconductors and insulators", "design": {"substrate": "K2PdCl4", "film": "IrO2", "fit": 1}, "method": "One abrupt interface between two stoichiometric slabs in vacuum, at 0 K, with the film strained to the substrate. Indices are on the axes of each space group's standard setting. Each crystal was relaxed beforehand in r²SCAN+rVV10 in VASP. The learned potential PET-MAD ranked its faces and endings, and with D3 chose the arrangement, and but for magnetic metals and some other magnets set the film's thinning and inner displacements and each slab's far face, which DFT holds as they are. r²SCAN+rVV10 in our DFT code (PAW, 480 eV, dipole correction) relaxed up to 6 Å on each side of the interface, and the same atoms of each slab alone, for up to three pairs of endings. The values are those of the pair with the highest work of separation less the cost of its two cuts, which is the potential's less what the bare slabs gain in DFT. Band edges are those of the unstrained bulk crystals in HSE06, plus any spin–orbit shift from r²SCAN in VASP, lined up by the atoms' potentials in each slab's middle, and followed to the interface along any field there.", "check_against_measurements": {"summary": "The barriers were compared with published measurements on 249 pairs, whatever face was measured and with a pair's two barriers related by its measured gap, and were 0.45 eV off for electrons and 0.53 for holes (root mean square), with the largest misses on wide gaps. Their differences between two substrates under one metal beat predicting none, though for electrons only narrowly without the gaps of over 5 eV, but those between two metals on one substrate didn't: they were 0.44 eV off against 0.38, though 70% of those measured at 0.2 eV or more had the right sign. The works were compared with those of 62 pairs, mostly from liquid drops on ceramics or glass and then raised by 28% (the median by which the solid metals' calculated surface energies exceed their liquids' measured surface tensions), and were 0.76 J/m² too high on average, most of all on nitrides, SiC and diamond, and their differences were worse than predicting none (1.04 against 0.54 J/m²). The dipole is unchecked. Where two metals' barriers were calculated to differ by 0.65 eV or more, the measured difference was typically a third of that, so a ranking of metals is the calculation's, and may not hold in real contacts. The 25 electron barriers that were calculated at 0.6 eV or less, with 1.5 eV or more for holes, were 0.5 eV too low on average. About a fifth of the library was added after this comparison: most of its magnets, ordered alloys and semimetals, every crystal of over 24 atoms, and those with Pr, Nd or a noble gas. Eleven electron barriers with those metals, seven of them Cr's, were then 0.77 eV off, or 0.43 without Cr on BN, which was 2.2 eV too low. Three more were stopped unfinished.", "properties": {"electron barrier": {"bar": "missed, with an error in a change of substrate of 0.63 eV, against a bar of 0.40 and 1.31 for predicting no change", "least_change_taken_as_resolved": "0.65 eV"}, "hole barrier": {"bar": "missed, with an error in a change of substrate of 0.80 eV, against a bar of 0.40 and 1.71 for predicting no change", "least_change_taken_as_resolved": "0.8 eV"}}, "failed": {"a barrier's change between two metals on one substrate": "an error of 0.44 eV, against a bar of 0.40 and 0.38 for predicting no change", "work of separation": "an error in a change of 1.04 J/m², against a bar of 0.45 and 0.54 for predicting no change"}}, "known_limit": "Against measurements of liquid metals on crystals with a gap, this method's works of separation did worse than predicting no change. They are those of ideal, clean faces, and can be many times the measured ones, above all on diamond, SiC and nitrides.", "warnings": ["Nothing tests how far the two crystals would react in time, or whether this interface could be grown. Other faces, endings or oxygen contents can give very different values."], "caution": "Some of these results are doubtful; see the notes after them.", "substrate": {"formula": "K2PdCl4", "space_group": "P4/mmm", "lattice_lengths_A": [7.004, 7.004, 4.011], "face": "(001)", "cells_in_the_ending": 1, "outer_planes_before_relaxing": "K, PdCl₄ at 2.0 Å (the cut goes through a plane of K₂, and leaves it partly filled, with K)", "on_the_relaxed_bare_face": "each element's outermost atom lies at a depth of 0.0 Å for K, 1.6 Å for Cl and 1.7 Å for Pd", "hse06_gap_eV": 3.05, "r2scan_rvv10_gap_without_spin_orbit_coupling_eV": 1.65, "spin_orbit_coupling_included": true, "bare_ionisation_energy_eV": 5.07, "bare_electron_affinity_eV": 2.02}, "film": {"formula": "IrO2", "space_group": "P4_2/mnm", "lattice_lengths_A": [4.47, 4.47, 3.159], "face": "(110)", "cells_in_the_ending": 1, "outer_planes_before_relaxing": "O, Ir₂O₂ at 1.2 Å, O at 2.4 Å", "on_the_relaxed_bare_face": "each element's outermost atom lies at a depth of 0.0 Å for O and 1.2 Å for Ir", "note": "The lattice lengths are the unstrained crystal's, and the bare levels the strained film's.", "bare_work_function_eV": 6.03}, "fit": "5 cells of IrO₂(110) on 2 of K₂PdCl₄(001), with [1-11] along [100], in 98.1 Å² and 190 atoms; the film is strained by −0.8% and −0.9% in the plane and +0.5% along its normal", "values": {"electron_barrier_eV": 2.17, "hole_barrier_eV": 0.88, "work_of_separation_J_per_m2": 0.29, "shortest_distance_across_A": 2.67, "interface_dipole_eV": 1.84}, "standard_errors": {"electron_barrier_eV": 0.2, "hole_barrier_eV": 0.2, "interface_dipole_eV": 0.2}, "definitions": {"electron_barrier_eV": "The substrate's conduction edge less the Fermi level.", "hole_barrier_eV": "The Fermi level less the substrate's valence edge.", "work_of_separation_J_per_m2": "The energy to part the interface into two relaxed slabs, with the film still strained.", "shortest_distance_across_A": "The shortest distance between an atom of the substrate and one of the film.", "interface_dipole_eV": "How far joining raises the film's levels against the substrate's, from where a common vacuum level puts them.", "standard_errors": "Rough allowances for tied endings, a field in a slab, charge in r²SCAN's bands or a semimetal's gap on the k-mesh. They aren't statistical, and leave out the method's own error."}, "search": ["the learned potential PET-MAD, with D3's dispersion, relaxed 32 placings, and has a work of separation of 0.33 J/m² for this one", "K₂PdCl₄ ends, before relaxing and in one cell of its face, in K, PdCl₄ at 2.0 Å (the cut goes through a plane of K₂, and leaves it partly filled, with K)", "IrO₂ ends, before relaxing and in one cell of its face, in O, Ir₂O₂ at 1.2 Å, O at 2.4 Å"], "other_endings": [], "bonding": "shortest distance across 2.67 Å (O–K, the film's atom first); contacts within 1.17 times their covalent radii and 0.7 Å of both atoms' shortest: O–K 6.1 per nm² at 2.67–2.94 Å, Ir–K 2.0 per nm² at 3.22 Å", "structure": {"cell_A": [[7.004, 0.0, 0.0], [0.0, 14.009, 0.0], [0.0, 0.0, 46.08]], "symbols": "K Pd Cl Cl Cl Cl K K Pd Cl Cl Cl Cl K K Pd Cl Cl Cl Cl K K Pd Cl Cl Cl Cl K K Pd Cl Cl Cl Cl K K Pd Cl Cl Cl Cl K K Pd Cl Cl Cl Cl K K Pd Cl Cl Cl Cl K K Pd Cl Cl Cl Cl K K Pd Cl Cl Cl Cl K O Ir Ir O O O O Ir Ir O O O O Ir Ir O O O O Ir Ir O O O O Ir Ir O O O O Ir Ir O O O O Ir Ir O O O O Ir Ir O O O O Ir Ir O O O O Ir Ir O O O O Ir Ir O O O O Ir Ir O O O O Ir Ir O O O O Ir Ir O O O O Ir Ir O O O O Ir Ir O O O O Ir Ir O O O O Ir Ir O O O O Ir Ir O O O O Ir Ir O O O", "substrate_atoms": 70, "positions_from_the_learned_potential_A": [[0.01, 3.5, 6.51], [7.0, 14.01, 8.25], [5.36, 5.36, 8.21], [1.64, 1.63, 8.22], [1.64, 5.36, 8.22], [5.36, 1.63, 8.2], [7.0, 3.5, 10.28], [3.5, 0.0, 10.18], [0.0, 0.0, 12.25], [5.37, 5.37, 12.25], [1.64, 1.64, 12.25], [1.64, 5.37, 12.25], [5.37, 1.64, 12.25], [0.0, 3.5, 14.25], [3.5, 0.0, 14.25], [0.0, 0.0, 16.26], [5.37, 5.37, 16.26], [1.64, 1.64, 16.26], [1.64, 5.37, 16.26], [5.37, 1.64, 16.26], [0.0, 3.5, 18.26], [3.5, 0.0, 18.26], [0.0, 0.0, 20.27], [5.37, 5.37, 20.27], [1.64, 1.64, 20.27], [1.64, 5.37, 20.27], [5.37, 1.64, 20.27], [7.0, 3.49, 22.41], [3.41, 0.03, 22.3], [7.0, 0.02, 24.34], [5.38, 5.33, 24.59], [1.63, 1.65, 24.59], [1.63, 5.32, 24.14], [5.37, 1.66, 24.15], [3.74, 13.91, 25.9], [0.01, 10.51, 6.51], [7.0, 7.0, 8.25], [5.36, 12.37, 8.21], [1.64, 8.64, 8.22], [1.64, 12.37, 8.22], [5.36, 8.63, 8.2], [7.0, 10.51, 10.28], [3.5, 7.01, 10.18], [0.0, 7.0, 12.25], [5.37, 12.37, 12.25], [1.64, 8.64, 12.25], [1.64, 12.37, 12.25], [5.37, 8.64, 12.25], [0.0, 10.51, 14.25], [3.5, 7.0, 14.25], [0.0, 7.0, 16.26], [5.37, 12.37, 16.26], [1.64, 8.64, 16.26], [1.64, 12.37, 16.26], [5.37, 8.64, 16.26], [0.0, 10.51, 18.26], [3.5, 7.0, 18.26], [0.0, 7.0, 20.27], [5.37, 12.37, 20.27], [1.64, 8.64, 20.27], [1.64, 12.37, 20.27], [5.37, 8.64, 20.27], [7.0, 10.51, 22.37], [3.59, 6.96, 22.3], [7.0, 6.96, 24.33], [5.4, 12.39, 24.06], [1.6, 8.6, 24.04], [1.59, 12.37, 24.52], [5.41, 8.62, 24.5], [3.25, 7.09, 25.89], [4.19, 4.89, 39.57], [0.01, 3.47, 38.33], [4.91, 6.28, 38.41], [6.64, 5.41, 38.46], [1.78, 4.34, 38.44], [4.22, 4.87, 37.15], [0.02, 3.46, 36.4], [4.23, 4.87, 35.2], [0.72, 4.87, 35.2], [2.45, 4.0, 35.2], [6.0, 5.73, 35.21], [0.02, 3.47, 33.97], [4.23, 4.86, 33.23], [0.02, 3.47, 32.0], [4.92, 6.27, 32.0], [6.65, 5.4, 32.0], [1.8, 4.33, 32.0], [4.21, 4.88, 30.79], [0.02, 3.47, 30.05], [4.22, 4.87, 28.87], [0.71, 4.87, 28.79], [2.45, 4.01, 28.73], [5.98, 5.75, 28.77], [7.0, 3.48, 27.64], [5.59, 7.69, 39.57], [1.41, 6.28, 38.33], [6.31, 9.08, 38.41], [1.04, 8.21, 38.46], [3.18, 7.14, 38.44], [5.62, 7.67, 37.15], [1.43, 6.27, 36.4], [5.63, 7.67, 35.2], [2.12, 7.67, 35.2], [3.85, 6.81, 35.2], [0.4, 8.53, 35.21], [1.42, 6.27, 33.97], [5.63, 7.67, 33.23], [1.42, 6.27, 32.0], [6.33, 9.07, 32.01], [1.05, 8.2, 32.0], [3.2, 7.13, 32.0], [5.62, 7.67, 30.8], [1.42, 6.26, 30.06], [5.62, 7.68, 28.87], [2.1, 7.68, 28.83], [3.85, 6.81, 28.71], [0.38, 8.55, 28.79], [1.41, 6.29, 27.64], [6.99, 10.49, 39.57], [2.81, 9.08, 38.33], [0.71, 11.88, 38.41], [2.44, 11.01, 38.46], [4.58, 9.95, 38.44], [0.02, 10.48, 37.15], [2.83, 9.07, 36.4], [0.02, 10.47, 35.2], [3.52, 10.47, 35.2], [5.25, 9.61, 35.2], [1.8, 11.33, 35.21], [2.82, 9.07, 33.97], [0.02, 10.47, 33.23], [2.83, 9.07, 32.01], [0.72, 11.87, 32.01], [2.45, 11.01, 32.01], [4.6, 9.93, 32.0], [0.02, 10.47, 30.81], [2.83, 9.08, 30.06], [0.01, 10.48, 28.89], [3.51, 10.48, 28.8], [5.25, 9.61, 28.75], [1.78, 11.34, 28.77], [2.8, 9.07, 27.64], [1.39, 13.29, 39.57], [4.21, 11.88, 38.33], [2.11, 0.67, 38.41], [3.84, 13.81, 38.46], [5.98, 12.75, 38.44], [1.42, 13.28, 37.15], [4.23, 11.87, 36.4], [1.42, 13.27, 35.2], [4.93, 13.27, 35.2], [6.65, 12.41, 35.2], [3.2, 0.12, 35.21], [4.22, 11.87, 33.97], [1.43, 13.27, 33.23], [4.23, 11.87, 32.01], [2.13, 0.66, 32.0], [3.85, 13.81, 32.0], [6.0, 12.73, 32.0], [1.43, 13.27, 30.8], [4.22, 11.87, 30.06], [1.4, 13.27, 28.87], [4.92, 13.28, 28.82], [6.64, 12.41, 28.77], [3.17, 0.14, 28.73], [4.19, 11.9, 27.64], [2.79, 2.08, 39.57], [5.61, 0.67, 38.33], [3.51, 3.48, 38.41], [5.24, 2.61, 38.46], [0.38, 1.54, 38.44], [2.82, 2.07, 37.15], [5.63, 0.66, 36.4], [2.83, 2.07, 35.2], [6.33, 2.06, 35.2], [1.05, 1.2, 35.2], [4.6, 2.93, 35.21], [5.63, 0.66, 33.97], [2.83, 2.06, 33.23], [5.63, 0.67, 32.0], [3.52, 3.46, 32.0], [5.25, 2.6, 32.0], [0.4, 1.53, 32.0], [2.84, 2.06, 30.79], [5.62, 0.67, 30.06], [2.8, 2.08, 28.87], [6.31, 2.08, 28.79], [1.04, 1.2, 28.74], [4.57, 2.94, 28.76], [5.58, 0.68, 27.64]], "relaxed_positions_A": [[0.01, 3.5, 6.51], [7.0, 14.01, 8.25], [5.36, 5.36, 8.21], [1.64, 1.63, 8.22], [1.64, 5.36, 8.22], [5.36, 1.63, 8.2], [7.0, 3.5, 10.28], [3.5, 0.0, 10.18], [0.0, 0.0, 12.25], [5.37, 5.37, 12.25], [1.64, 1.64, 12.25], [1.64, 5.37, 12.25], [5.37, 1.64, 12.25], [0.0, 3.5, 14.25], [3.5, 0.0, 14.25], [0.0, 0.0, 16.26], [5.37, 5.37, 16.26], [1.64, 1.64, 16.26], [1.64, 5.37, 16.26], [5.37, 1.64, 16.26], [0.0, 3.5, 18.26], [3.5, 0.0, 18.26], [0.0, 0.0, 20.27], [5.37, 5.37, 20.27], [1.64, 1.64, 20.27], [1.64, 5.37, 20.27], [5.37, 1.64, 20.27], [7.0, 3.49, 22.38], [3.41, 0.02, 22.28], [6.99, -0.01, 24.34], [5.41, 5.35, 24.59], [1.6, 1.63, 24.6], [1.63, 5.34, 24.13], [5.37, 1.64, 24.14], [3.71, 13.9, 25.89], [0.01, 10.51, 6.51], [7.0, 7.0, 8.25], [5.36, 12.37, 8.21], [1.64, 8.64, 8.22], [1.64, 12.37, 8.22], [5.36, 8.63, 8.2], [7.0, 10.51, 10.28], [3.5, 7.01, 10.18], [0.0, 7.0, 12.25], [5.37, 12.37, 12.25], [1.64, 8.64, 12.25], [1.64, 12.37, 12.25], [5.37, 8.64, 12.25], [0.0, 10.51, 14.25], [3.5, 7.0, 14.25], [0.0, 7.0, 16.26], [5.37, 12.37, 16.26], [1.64, 8.64, 16.26], [1.64, 12.37, 16.26], [5.37, 8.64, 16.26], [0.0, 10.51, 18.26], [3.5, 7.0, 18.26], [0.0, 7.0, 20.27], [5.37, 12.37, 20.27], [1.64, 8.64, 20.27], [1.64, 12.37, 20.27], [5.37, 8.64, 20.27], [7.01, 10.5, 22.32], [3.59, 6.98, 22.27], [7.02, 6.99, 24.33], [5.38, 12.36, 24.05], [1.62, 8.63, 24.05], [1.56, 12.33, 24.55], [5.44, 8.66, 24.53], [3.29, 7.08, 25.88], [4.19, 4.89, 39.56], [0.0, 3.48, 38.31], [4.9, 6.28, 38.4], [6.64, 5.42, 38.45], [1.77, 4.35, 38.43], [4.21, 4.88, 37.14], [0.02, 3.47, 36.39], [4.22, 4.87, 35.19], [0.72, 4.87, 35.19], [2.44, 4.01, 35.19], [6.0, 5.73, 35.2], [0.02, 3.47, 33.96], [4.22, 4.87, 33.22], [0.02, 3.47, 31.98], [4.92, 6.27, 32.0], [6.65, 5.4, 31.99], [1.79, 4.34, 31.99], [4.21, 4.88, 30.78], [0.01, 3.47, 30.03], [4.22, 4.87, 28.86], [0.71, 4.87, 28.78], [2.44, 4.01, 28.77], [5.99, 5.74, 28.76], [7.01, 3.47, 27.61], [5.59, 7.69, 39.56], [1.4, 6.28, 38.31], [6.31, 9.09, 38.4], [1.03, 8.22, 38.45], [3.17, 7.15, 38.43], [5.61, 7.68, 37.14], [1.42, 6.27, 36.39], [5.62, 7.68, 35.19], [2.12, 7.67, 35.19], [3.84, 6.81, 35.19], [0.39, 8.54, 35.2], [1.42, 6.27, 33.96], [5.62, 7.67, 33.22], [1.42, 6.27, 31.99], [6.32, 9.07, 32.0], [1.04, 8.21, 31.99], [3.19, 7.14, 31.99], [5.6, 7.68, 30.78], [1.41, 6.27, 30.04], [5.63, 7.68, 28.86], [2.11, 7.68, 28.81], [3.85, 6.81, 28.76], [0.39, 8.55, 28.78], [1.43, 6.28, 27.61], [6.99, 10.5, 39.56], [2.8, 9.08, 38.31], [0.7, 11.89, 38.4], [2.43, 11.02, 38.45], [4.57, 9.95, 38.43], [0.01, 10.48, 37.14], [2.82, 9.07, 36.39], [0.02, 10.48, 35.19], [3.52, 10.48, 35.19], [5.24, 9.61, 35.19], [1.79, 11.34, 35.2], [2.82, 9.07, 33.96], [0.02, 10.47, 33.22], [2.82, 9.07, 31.99], [0.72, 11.87, 32.0], [2.45, 11.01, 32.0], [4.59, 9.94, 31.99], [0.02, 10.47, 30.78], [2.82, 9.08, 30.04], [0.01, 10.48, 28.86], [3.51, 10.48, 28.8], [5.24, 9.61, 28.77], [1.78, 11.34, 28.78], [2.83, 9.07, 27.62], [1.38, 13.3, 39.56], [4.2, 11.89, 38.31], [2.1, 0.68, 38.4], [3.84, 13.82, 38.45], [5.97, 12.75, 38.43], [1.41, 13.28, 37.14], [4.22, 11.88, 36.39], [1.42, 13.28, 35.19], [4.92, 13.28, 35.19], [6.64, 12.42, 35.19], [3.19, 0.13, 35.2], [4.22, 11.88, 33.96], [1.42, 13.28, 33.22], [4.22, 11.87, 31.99], [2.12, 0.67, 32.0], [3.85, 13.81, 31.99], [6.0, 12.74, 31.98], [1.45, 13.26, 30.78], [4.22, 11.87, 30.04], [1.4, 13.28, 28.86], [4.92, 13.28, 28.81], [6.64, 12.41, 28.77], [3.18, 0.14, 28.76], [4.19, 11.89, 27.62], [2.78, 2.09, 39.56], [5.6, 0.68, 38.31], [3.5, 3.48, 38.4], [5.24, 2.61, 38.45], [0.37, 1.55, 38.43], [2.81, 2.08, 37.14], [5.62, 0.67, 36.39], [2.82, 2.07, 35.19], [6.32, 2.07, 35.19], [1.04, 1.21, 35.19], [4.6, 2.93, 35.2], [5.62, 0.67, 33.96], [2.82, 2.07, 33.22], [5.62, 0.67, 31.99], [3.52, 3.47, 32.0], [5.25, 2.6, 31.99], [0.39, 1.53, 31.98], [2.84, 2.06, 30.78], [5.62, 0.68, 30.04], [2.8, 2.08, 28.86], [6.32, 2.08, 28.78], [1.04, 1.2, 28.76], [4.58, 2.94, 28.77], [5.59, 0.67, 27.61]], "largest_force_eV_per_A": 0.028}, "notes_on_the_results": {"warnings": ["K₂PdCl₄'s bare levels, and so the dipole, are those of its partly filled plane, and may be far from a real surface's. So may the line-up, where the crystals hardly bond.", "The Fermi level has reached r²SCAN's own valence band, whose carriers hold it back, so the barriers are less sure. The edges are read just behind the relaxed atoms."]}, "run_times": ["structure search with the learned potential PET-MAD and D3 (190 atoms): 873 s on 16 vCPUs (AMD EPYC).", "r²SCAN+rVV10 potentials and edges of a bulk crystal in our DFT code (7 atoms): 6 s on 16 vCPUs (Intel Xeon).", "HSE06 band edges of a bulk crystal in our DFT code (7 atoms): 6 s on 16 vCPUs (AMD EPYC).", "r²SCAN+rVV10 relaxation of a slab in our DFT code, 3 runs (70 to 190 atoms): 65 to 1,284 s each on 16 vCPUs (Intel Xeon).", "r²SCAN+rVV10 single point of a slab in our DFT code (190 atoms): 326 s on 60 vCPUs (AMD EPYC).", "r²SCAN+rVV10 single point of a slab in our DFT code, 2 runs (70 to 120 atoms): 164 to 231 s each on 16 vCPUs (Intel Xeon)."]}